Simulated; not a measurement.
{"subject": "Diffusion of the Si interstitial along the coincidence interface of C54 TiSi2(001) with Ti-terminated TiN(111)", "series": ["Interstitials diffusing along the coincidence interface of C54 TiSi2(001) with Ti-terminated TiN(111), in which the moving element changes", "Diffusion of the Si interstitial along interfaces of TiSi2 (C54), in which the liner or cap changes"], "method": "Plane-wave PAW r²SCAN, at a cutoff of 510 eV, with no spin–orbit coupling, zero-point energy, tunnelling or entropy. The periodic cell has 259 sites and one defect, 12.6 Å from its images. Its size is fixed, as are the atoms at its second interface, 13.0 Å away through the TiSi2 and 9.7 Å on the other side. The perfect crystal's cell has 96 sites, and meshes that are about as dense. A learned potential proposed the defect's forms and the hops between them, some of several atoms at once, from 4.5 Å into the TiSi2, where heights are negative, to 1.0 Å beyond the interface. An optimiser of ours then relaxed on r²SCAN's forces the forms that might be lowest, and the forms and saddles of the lowest routes, aiming at 0.03 eV/Å, on 4 k-points and with a Gaussian smearing of 0.25 eV. Those runs had no spin. For some lesser hop it found only a path that stays under the route's top, and no saddle. Hops in which atoms pass from site to site in a ring round the cell, or that take an antisite about half its width from the rest of the defect, were left out. Each relaxed hop was traced from end to end, in steps that move no atom by more than about 1 Å, so a short one may have no points but its ends and its top. No frequencies were calculated. Each energy is a single point on 19 k-points, with a search for lower electronic states, extrapolated from a smearing of 0.15 eV. There the program solves a few k-points and interpolates to the rest, and the search's trials take a coarser mesh. The other methods are such single points on r²SCAN's deciding structures, on 19 k-points, scaled to their own volume of TiSi2: PBEsol (480 eV, lengths × 0.996) and RPBE (480 eV, lengths × 1.0114). Lengths, charges and moments are r²SCAN's. A route is a chain of hops that carries the defect on without end, at least partly along the named direction, and its migration barrier is its highest point over that defect's lowest form. Forms with Si on the other element's site, beside an extra atom of that, were sought too, and a barrier counts from one if it's lowest. Hops to them weren't sought systematically, though any that turned up count, and that atom wasn't followed away. The clean interface has the crystal's composition, and a strongly bound defect may mean that a real one doesn't. Each migration barrier counts from the lowest state in its own cell, so where the interface binds the mover it can have a higher one than the crystal and still carry more.", "known_errors": "In random cases without a gap, a second search, twice as hard and on another potential, changed the easiest direction's value by 0.03 eV on average (2% of the mean value), and by over 0.1 eV in 4 of 32, and the other direction's by 0.02 eV on average (1% of the mean value), and by over 0.1 eV in 3 of 32. In tests, mostly of metals' grain boundaries, a new search in a cell of about twice the area changed the easiest direction's value by 0.15 eV on average (8% of the mean value), and by over 0.1 eV in 7 of 12, and the other direction's by 0.13 eV on average (6% of the mean value), and by over 0.1 eV in 3 of 11. One ordered boundary or interface at 0 K isn't a real one, which is more disordered and has many routes.", "lab_check": "This sort missed its lab check, of activation energies along wires' interfaces. Differences between liners or caps were off by 0.39 eV, or 128% of their measured size. Real liners and caps are often amorphous, and ours are crystals.", "clean_interface": {"method": "r²SCAN", "surface_cells_of_wire_and_partner": [7, 19], "angle_between_their_shortest_lattice_vectors_deg": 4.2, "wire_strain_percent": 0, "partner_principal_strains_percent": [-3.1, -3.6], "wire_thickness_A": 13.0, "partner_thickness_A": 9.7, "wire_atoms_in_a_full_layer": 21, "wire_atoms_added_at_the_interface": 0, "wires_outer_layers": [{"atoms": 21, "spacing_from_the_partners_first_layer_A": 2.31}], "pairs_across_the_interface": {"Si-N": {"shortest_A": 3.43}, "Si-Ti": {"shortest_A": 2.47, "within_3.25_A": {"pairs_per_nm2": 26.2, "mean_A": 2.76}}, "Ti-N": {"shortest_A": 3.65}, "Ti-Ti": {"shortest_A": 2.58, "within_3.84_A": {"pairs_per_nm2": 21.8, "mean_A": 3.21}}}, "work_of_separation_J_m2": 3.96, "work_of_parting_one_layer_within_the_wire_J_m2": 2.94, "doubts": ["Some of these results are doubtful; see the notes after them."], "found_by": "learned potentials' searches over translations and the number of the wire's formula units, with the lowest forms relaxed in r²SCAN. The orientation and termination were chosen, and the interface was kept sharp.", "notes_on_the_results": {"doubts": ["It has an electronic state 0.27 eV a cell below the one in which it was relaxed."]}}, "doubts": ["Some of these results are doubtful; see the notes after them."], "in_the_perfect_crystal": [{"defect": "the Si interstitial", "searched": {"PET-MAD": {"starts": 142, "forms": 4, "paths": 186}, "r²SCAN": {"forms": 3, "paths": 1, "further_tops_looked_at": 4}}, "forms": [{"form": "A", "atoms_between_sites": ["Si", "Si"], "Si_atom_farthest_off_a_site": {"neighbours_A": {"Si": [2.24, 2.25, 2.26, 2.4], "Ti": [2.47, 2.6, 2.63, 2.72]}, "next_atom_beyond_those_A": 3.02, "Voronoi_volume_A3": 12.3, "from_the_nearest_Si_site_A": 1.22, "Bader_charge_e": -0.81}, "host_atoms_well_off_their_sites": 2, "over_the_lowest_form_eV": {"r²SCAN": 0.0}}, {"form": "B", "atoms_between_sites": ["Si", "Si", "Si"], "Si_atom_farthest_off_a_site": {"neighbours_A": {"Si": [2.25, 2.25, 2.27, 2.28], "Ti": [2.56, 2.56, 2.75, 2.77, 2.78]}, "next_atom_beyond_those_A": 3.68, "Voronoi_volume_A3": 12.1, "from_the_nearest_Si_site_A": 1.55, "Bader_charge_e": -0.79}, "host_atoms_well_off_their_sites": 3, "over_the_lowest_form_eV": {"r²SCAN": 0.06}}, {"form": "C", "atoms_between_sites": ["Si"], "Si_atom_farthest_off_a_site": {"neighbours_A": {"Si": [2.19, 2.19, 2.25, 2.25], "Ti": [2.56, 2.58, 2.63, 2.63]}, "next_atom_beyond_those_A": 3.06, "Voronoi_volume_A3": 11.4, "from_the_nearest_Si_site_A": 1.69}, "host_atoms_well_off_their_sites": 1, "over_the_lowest_form_eV": {"r²SCAN": 0.15}}], "main_hops": [{"hop": 1, "between_forms": ["A", "A"], "atoms_that_move_A": [["Si", 1.11], ["Si", 1.11]], "Si_at_the_top": {"neighbours_A": {"Si": [2.25, 2.28, 2.34, 2.57], "Ti": [2.45, 2.55, 2.62, 2.68]}, "next_atom_beyond_those_A": 3.08, "Voronoi_volume_A3": 12.8, "Bader_charge_e": -0.73}, "top_over_its_two_ends_eV": {"r²SCAN": [0.06, 0.06]}, "top_over_the_lowest_form_eV": {"r²SCAN": 0.06}}], "lowest_route_in_any_direction": {"hops_in_a_repeat": 2, "repeat_A": 4.78, "highest_hop": 1, "migration_barrier_eV": {"r²SCAN": 0.06, "PBEsol": 0.1, "RPBE": 0.08}}}], "at_the_interface": [{"defect": "the Si interstitial", "searched": {"PET-MAD": {"starts": 396, "forms": 76, "paths": 875}, "r²SCAN": {"forms": 15, "paths": 5, "further_tops_looked_at": 9}}, "forms": [{"form": "A", "atoms_between_sites": ["Si", "Si", "Si", "Si", "Ti"], "Si_atom_farthest_off_a_site": {"height_A": -1.65, "neighbours_A": {"Si": [2.34, 2.43, 2.55, 2.7, 2.81, 2.83], "Ti": [2.48, 2.59, 2.74]}, "next_atom_beyond_those_A": 3.29, "Voronoi_volume_A3": 14.0, "from_the_nearest_Si_site_A": 2.13, "moment_muB": -0.0}, "host_atoms_well_off_their_sites": 4, "over_the_lowest_form_eV": {"r²SCAN": 0.0}}, {"form": "B", "atoms_between_sites": ["Si", "Si", "Si", "Ti"], "Si_atom_farthest_off_a_site": {"height_A": -0.85, "neighbours_A": {"Si": [2.4, 2.43, 2.58], "Ti": [2.5, 2.57, 2.66, 2.71, 2.96]}, "next_atom_beyond_those_A": 3.09, "Voronoi_volume_A3": 14.4, "from_the_nearest_Si_site_A": 1.51, "moment_muB": 0.0}, "host_atoms_well_off_their_sites": 2, "over_the_lowest_form_eV": {"r²SCAN": 0.04}}, {"form": "C", "atoms_between_sites": ["Si", "Si", "Si", "Ti"], "Si_atom_farthest_off_a_site": {"height_A": -0.85, "neighbours_A": {"Si": [2.4, 2.44, 2.58], "Ti": [2.5, 2.57, 2.66, 2.71, 2.96]}, "next_atom_beyond_those_A": 3.09, "Voronoi_volume_A3": 14.4, "from_the_nearest_Si_site_A": 1.51, "moment_muB": 0.0}, "host_atoms_well_off_their_sites": 2, "over_the_lowest_form_eV": {"r²SCAN": 0.04}}, {"form": "D", "atoms_between_sites": ["Si", "Si", "Si", "Ti"], "Si_atom_farthest_off_a_site": {"height_A": -0.82, "neighbours_A": {"Si": [2.45, 2.47, 2.59, 2.89], "Ti": [2.53, 2.56, 2.66, 2.71, 3.05]}, "next_atom_beyond_those_A": 3.13, "Voronoi_volume_A3": 14.4, "from_the_nearest_Si_site_A": 1.56, "moment_muB": 0.0}, "host_atoms_well_off_their_sites": 4, "over_the_lowest_form_eV": {"r²SCAN": 0.1}}, {"form": "E", "atoms_between_sites": ["Si", "Si", "Si", "Ti"], "Si_atom_farthest_off_a_site": {"height_A": -1.07, "neighbours_A": {"Si": [2.42, 2.43, 2.45], "Ti": [2.49, 2.57, 2.72, 2.92]}, "next_atom_beyond_those_A": 3.1, "Voronoi_volume_A3": 14.9, "from_the_nearest_Si_site_A": 2.05, "moment_muB": 0.0}, "host_atoms_well_off_their_sites": 4, "over_the_lowest_form_eV": {"r²SCAN": 0.35}}, {"form": "F", "antisites": ["Si on Ti"], "atoms_between_sites": ["Si", "Si", "Si", "Si", "Ti", "Ti"], "Si_atom_farthest_off_a_site": {"height_A": -1.73, "neighbours_A": {"Si": [2.35, 2.35, 2.44, 2.5, 2.64], "Ti": [2.66, 2.74]}, "next_atom_beyond_those_A": 3.0, "Voronoi_volume_A3": 14.2, "from_the_nearest_Si_site_A": 2.11, "moment_muB": -0.0}, "host_atoms_well_off_their_sites": 6, "over_the_lowest_form_eV": {"r²SCAN": 0.39}}, {"form": "G", "atoms_between_sites": ["Si", "Si", "Si"], "Si_atom_farthest_off_a_site": {"height_A": -0.88, "neighbours_A": {"Si": [2.36, 2.4, 2.56], "Ti": [2.49, 2.6, 2.66, 2.75, 2.93]}, "next_atom_beyond_those_A": 3.07, "Voronoi_volume_A3": 14.3, "from_the_nearest_Si_site_A": 1.43, "moment_muB": 0.0}, "host_atoms_well_off_their_sites": 3, "over_the_lowest_form_eV": {"r²SCAN": 0.61}}, {"form": "H", "atoms_between_sites": ["Si", "Si", "Si", "Si", "Ti"], "Si_atom_farthest_off_a_site": {"height_A": -0.85, "neighbours_A": {"Si": [2.44, 2.44, 2.55, 2.88], "Ti": [2.53, 2.57, 2.68, 2.77, 3.03]}, "next_atom_beyond_those_A": 3.11, "Voronoi_volume_A3": 14.5, "from_the_nearest_Si_site_A": 1.55, "moment_muB": -0.0}, "host_atoms_well_off_their_sites": 3, "over_the_lowest_form_eV": {"r²SCAN": 0.62}}, {"form": "I", "atoms_between_sites": ["Si", "Si", "Si", "Si"], "Si_atom_farthest_off_a_site": {"height_A": -0.75, "neighbours_A": {"Si": [2.3, 2.32], "Ti": [2.44, 2.54, 2.56, 2.56, 2.59, 2.76]}, "next_atom_beyond_those_A": 3.13, "Voronoi_volume_A3": 13.6, "from_the_nearest_Si_site_A": 1.26, "moment_muB": -0.0}, "host_atoms_well_off_their_sites": 3, "over_the_lowest_form_eV": {"r²SCAN": 0.84}}, {"form": "J", "atoms_between_sites": ["Si", "Si", "Si", "Si", "Si", "Ti"], "Si_atom_farthest_off_a_site": {"height_A": -1.01, "neighbours_A": {"Si": [2.37, 2.55, 2.6, 2.6, 3.13], "Ti": [2.47, 2.65, 2.65, 2.81, 3.12]}, "next_atom_beyond_those_A": 3.54, "Voronoi_volume_A3": 14.4, "from_the_nearest_Si_site_A": 1.58, "moment_muB": 0.0}, "host_atoms_well_off_their_sites": 5, "over_the_lowest_form_eV": {"r²SCAN": 0.84}}], "main_hops": [{"hop": 1, "between_forms": ["D", "C"], "atoms_that_move_A": [["Ti", 0.48]], "Ti_at_the_top": {"height_A": -1.31, "neighbours_A": {"Si": [2.42, 2.49, 2.58, 2.67, 2.67, 2.67, 2.94], "Ti": [2.65, 3.05]}, "next_atom_beyond_those_A": 3.18, "Voronoi_volume_A3": 15.0, "moment_muB": 0.25}, "top": "A saddle that converged only to 0.17 eV/Å.", "top_over_its_two_ends_eV": {"r²SCAN": [0.05, 0.12]}, "top_over_the_lowest_form_eV": {"r²SCAN": 0.16}}, {"hop": 2, "between_forms": ["H", "C"], "atoms_that_move_A": [["Si", 1.58], ["Si", 1.39], ["Si", 1.18]], "Si_at_the_top": {"height_A": -0.88, "neighbours_A": {"Si": [2.47, 2.48, 2.57], "Ti": [2.53, 2.55, 2.69]}, "next_atom_beyond_those_A": 2.97, "Voronoi_volume_A3": 15.1, "moment_muB": -0.0}, "top_over_its_two_ends_eV": {"r²SCAN": [0.22, 0.8]}, "top_over_the_lowest_form_eV": {"r²SCAN": 0.84}}, {"hop": 3, "between_forms": ["H", "I"], "atoms_that_move_A": [["Si", 1.02], ["Si", 0.84], ["Ti", 0.83], ["Si", 0.82], ["Si", 0.81]], "Si_at_the_top": {"height_A": -1.09, "neighbours_A": {"Si": [2.39, 2.57, 2.64, 2.65], "Ti": [2.52, 2.59, 2.62, 2.77, 2.96, 2.97]}, "next_atom_beyond_those_A": 3.12, "Voronoi_volume_A3": 14.1, "moment_muB": 0.01}, "top": "Its higher end, as no barrier was found between the two.", "top_over_its_two_ends_eV": {"r²SCAN": [0.22, 0.0]}, "top_over_the_lowest_form_eV": {"r²SCAN": 0.84}}, {"hop": 4, "between_forms": ["I", "B"], "atoms_that_move_A": [["Si", 4.5], ["Si", 1.48], ["Si", 1.27], ["Si", 0.97], ["Ti", 0.94], ["Si", 0.87], ["Si", 0.82]], "Si_at_the_top": {"height_A": -1.3, "neighbours_A": {"Si": [2.21, 2.33, 2.39, 2.72], "Ti": [2.51, 2.72]}, "next_atom_beyond_those_A": 2.84, "Voronoi_volume_A3": 13.9, "moment_muB": 0.0}, "top_over_its_two_ends_eV": {"r²SCAN": [0.39, 1.19]}, "top_over_the_lowest_form_eV": {"r²SCAN": 1.23}}], "lowest_route_along_[110]": {"hops_in_a_repeat": 5, "repeat_A": {"[110]": 2.31, "the normal to [110]": 12.4}, "highest_hop": 4, "migration_barrier_eV": {"r²SCAN": 1.23, "PBEsol": 1.17, "RPBE": 1.16}}, "lowest_route_along_the_normal_to_[110]": {"hops_in_a_repeat": 5, "repeat_A": {"[110]": 2.31, "the normal to [110]": 12.4}, "highest_hop": 4, "migration_barrier_eV": {"r²SCAN": 1.23, "PBEsol": 1.17, "RPBE": 1.16}}}], "result": {"in the perfect crystal": {"migration_barrier_eV": {"r²SCAN": 0.06, "PBEsol": 0.1, "RPBE": 0.08}}, "along [110]": {"migration_barrier_eV": {"r²SCAN": 1.23, "PBEsol": 1.17, "RPBE": 1.16}}, "along the normal to [110]": {"migration_barrier_eV": {"r²SCAN": 1.23, "PBEsol": 1.17, "RPBE": 1.16}}, "segregation_energy_eV_negative_if_bound": {"r²SCAN": -2.37, "PBEsol": -2.38, "RPBE": -2.34}, "easiest_top_over_the_lowest_state_in_the_perfect_crystal_eV": {"r²SCAN": -1.14, "PBEsol": -1.22, "RPBE": -1.17}, "easiest_direction_less_the_perfect_crystal_eV": {"r²SCAN": 1.16, "PBEsol": 1.07, "RPBE": 1.08}, "agreement": "The methods agree on the sign. In r²SCAN, PBEsol and RPBE the migration barrier is higher along the interface. They span 0.09 eV, or 8% of the largest.", "with_the_segregation_energy_counted": {"about": "That difference plus the segregation energy is the change in the activation energy of the flux that this defect carries, while it's dilute and in equilibrium with the perfect crystal. A strongly bound one soon fills its sites, and then gains less. Another defect may carry more.", "easiest_direction_less_the_perfect_crystal_eV": {"r²SCAN": -1.21, "PBEsol": -1.31, "RPBE": -1.26}, "agreement": "The methods agree on the sign. In r²SCAN, PBEsol and RPBE that flux has a lower activation energy along the interface. They span 0.10 eV, or 8% of the largest."}, "log10_rates": {"about": "The common logarithm of (kT/h) exp(−E/kT), per second, with that migration barrier as E. The prefactor is assumed, and entropies and correlation are left out, so it may be off by a few powers of ten. It's for a defect that is already there.", "at_100_C": {"easiest direction": {"r²SCAN": -3.7, "PBEsol": -2.9, "RPBE": -2.8, "spread": 0.9}, "perfect crystal": {"r²SCAN": 12.1, "PBEsol": 11.5, "RPBE": 11.8, "spread": 0.6}}, "at_400_C": {"easiest direction": {"r²SCAN": 3.9, "PBEsol": 4.4, "RPBE": 4.5, "spread": 0.6}, "perfect crystal": {"r²SCAN": 12.7, "PBEsol": 12.4, "RPBE": 12.5, "spread": 0.3}}}}, "structures": {"of": "the Si interstitial, at the interface, relaxed in r²SCAN", "cell_A": [[11.873, 4.1324, 0.0], [2.3153, 12.3972, 0.0], [-0.4881, -0.3071, 22.7451]], "interface_at_z_A": 11.37, "symbols": "Ti Ti Ti Ti Ti Ti Ti N N N N N N N N N N N N N N N N N N N Ti Ti Ti Ti Ti Ti Ti Ti Ti Ti Ti Ti Ti Ti Ti Ti Ti Ti Ti Si Si Si Si Si Si Si Si Si Si Si Si Si Si Ti Ti Ti Ti Ti Ti Ti Ti Ti Ti Ti Ti Ti Ti Ti Ti Ti Ti Ti Ti Ti Ti Ti Ti Ti Ti Ti Ti Ti Ti Ti Ti Ti Ti Ti Ti Ti Ti Ti Ti Ti Ti Ti Ti Ti Ti Ti Ti Ti Ti Ti Ti Ti Ti N N N N N N N N N N N N N N N N N N N Ti Ti Ti Ti Ti Ti Ti Ti Ti Ti Ti Ti Ti Ti Ti Ti Ti Ti Ti N N N N N N N N N N N N N N N N N N N Ti Ti Ti Ti Ti Ti Ti Ti Ti Ti Ti Ti Ti Ti Ti Ti Ti Ti Ti Si Si Si Si Si Si Si Si Si Si Si Si Si Si Si Si Si Si Si Si Si Si Si Si Si Si Si Si Si Si Si Si Si Si Si Si Si Si Si Si Si Si Si Si Si Si Si Si Si Si Si Si Si Si Si Si Si Si Si Si Si Si Si Si Si Si Si Si Si Si Si", "lowest_form_A": [[10.78, 3.99, 22.34], [1.28, 3.96, 22.32], [6.07, 3.89, 22.26], [3.9, 8.21, 22.34], [8.49, 8.15, 22.32], [6.21, 12.27, 22.3], [10.92, 12.4, 22.26], [5.99, 2.88, 18.67], [3.14, 3.07, 18.7], [6.67, 12.86, 18.7], [7.94, 10.29, 18.73], [1.49, 0.72, 18.71], [5.06, 10.46, 18.77], [6.32, 7.89, 18.76], [10.49, 5.06, 18.76], [2.17, 10.71, 18.74], [3.45, 8.09, 18.72], [4.68, 5.48, 18.72], [11.15, 15.07, 18.68], [12.44, 12.46, 18.71], [1.85, 5.72, 18.75], [9.55, 12.66, 18.68], [10.83, 10.04, 18.68], [12.1, 7.46, 18.77], [9.22, 7.67, 18.74], [7.62, 5.27, 18.7], [6.11, 4.57, 19.76], [3.23, 4.67, 19.95], [4.56, 2.11, 19.88], [8.08, 11.99, 19.93], [1.66, 2.39, 19.91], [5.14, 12.14, 19.87], [6.49, 9.55, 20.03], [10.57, 6.72, 20.02], [0.03, -0.02, 19.91], [3.5, 9.74, 19.92], [4.81, 7.1, 19.93], [8.97, 4.28, 19.94], [12.47, 14.15, 19.89], [1.94, 7.45, 19.95], [9.67, 14.33, 19.91], [10.93, 11.7, 19.77], [12.23, 9.16, 19.92], [9.32, 9.36, 19.87], [7.72, 6.92, 19.89], [1.66, 9.38, 22.08], [3.86, 11.01, 22.12], [1.2, 1.2, 22.13], [3.49, 2.71, 22.09], [8.49, 13.6, 22.07], [10.8, 15.09, 22.11], [3.76, 5.58, 22.23], [6.18, 6.66, 22.09], [8.52, 5.52, 22.1], [10.83, 6.71, 22.5], [6.18, 9.6, 22.48], [8.54, 10.79, 22.1], [10.83, 9.56, 22.09], [1.32, 6.6, 22.24], [12.54, 14.62, 1.51], [0.7, 2.19, 1.7], [5.4, 2.24, 1.51], [3.03, 6.36, 1.68], [7.79, 6.36, 1.6], [5.38, 10.51, 1.7], [10.16, 10.5, 1.58], [3.02, 10.48, 3.78], [3.04, 2.22, 3.74], [10.12, 14.62, 3.71], [5.41, 6.34, 3.81], [10.16, 6.34, 3.78], [7.76, 10.5, 3.78], [12.54, 10.51, 3.75], [1.81, 8.42, 5.87], [4.17, 12.54, 5.95], [8.94, 12.55, 5.8], [4.22, 4.27, 5.92], [8.99, 4.25, 5.84], [6.58, 8.38, 5.94], [11.33, 8.42, 5.82], [4.25, 8.42, 8.15], [6.53, 12.58, 8.01], [11.29, 12.52, 8.02], [6.59, 4.24, 8.13], [11.35, 4.28, 8.06], [8.98, 8.4, 8.06], [1.86, 4.26, 7.96], [2.83, 6.17, 10.1], [5.53, 10.55, 10.15], [10.16, 10.52, 10.05], [5.69, 2.23, 10.07], [12.22, 2.46, 10.18], [8.28, 6.2, 10.09], [0.29, 2.38, 10.06], [12.57, 14.18, 12.44], [9.7, 14.39, 12.51], [10.96, 11.76, 12.56], [12.19, 9.11, 12.36], [8.07, 11.96, 12.39], [9.34, 9.34, 12.62], [10.57, 6.68, 12.53], [5.18, 12.13, 12.64], [6.44, 9.52, 12.6], [7.69, 7.0, 12.57], [8.97, 4.38, 12.6], [3.58, 9.81, 12.68], [4.82, 7.14, 12.58], [6.17, 4.53, 12.54], [2.0, 7.43, 12.53], [3.26, 4.78, 12.56], [4.49, 2.17, 12.57], [1.63, 2.34, 12.52], [0.01, 0.02, 12.58], [11.08, 13.43, 13.7], [8.19, 13.61, 13.7], [9.45, 11.02, 13.71], [10.74, 8.38, 13.72], [6.6, 11.21, 13.74], [7.84, 8.62, 13.78], [9.09, 6.02, 13.76], [3.68, 11.46, 13.8], [4.96, 8.8, 13.78], [6.23, 6.22, 13.72], [7.5, 3.61, 13.76], [2.06, 9.07, 13.72], [3.32, 6.44, 13.75], [4.62, 3.84, 13.72], [12.35, 10.78, 13.67], [1.72, 4.05, 13.68], [3.0, 1.43, 13.75], [0.12, 1.67, 13.75], [12.69, 15.79, 13.73], [11.18, 15.06, 14.95], [5.99, 2.9, 14.93], [9.57, 12.67, 14.91], [10.86, 10.06, 14.92], [6.69, 12.88, 14.95], [7.96, 10.29, 14.96], [9.22, 7.67, 14.97], [1.49, 0.71, 14.98], [5.07, 10.48, 15.0], [6.34, 7.88, 14.99], [7.6, 5.29, 14.96], [2.18, 10.72, 14.97], [3.45, 8.1, 14.99], [4.73, 5.49, 14.95], [12.45, 12.47, 14.93], [1.83, 5.71, 14.92], [3.11, 3.1, 14.95], [12.11, 7.46, 14.92], [10.49, 5.07, 14.97], [9.68, 14.33, 16.2], [4.49, 2.15, 16.21], [8.07, 11.95, 16.22], [9.34, 9.33, 16.23], [5.19, 12.16, 16.24], [6.46, 9.54, 16.25], [7.73, 6.94, 16.25], [-0.01, -0.0, 16.25], [3.57, 9.77, 16.25], [4.83, 7.16, 16.24], [6.1, 4.55, 16.21], [12.56, 14.13, 16.22], [1.95, 7.38, 16.22], [3.21, 4.77, 16.21], [10.95, 11.72, 16.2], [12.22, 9.12, 16.21], [1.6, 2.39, 16.23], [10.61, 6.73, 16.23], [8.99, 4.34, 16.22], [7.49, 3.61, 17.47], [4.59, 3.83, 17.48], [8.19, 13.61, 17.47], [9.44, 10.99, 17.47], [2.98, 1.43, 17.5], [6.57, 11.21, 17.52], [7.82, 8.6, 17.53], [0.11, 1.66, 17.53], [3.68, 11.44, 17.51], [4.95, 8.83, 17.55], [6.21, 6.22, 17.49], [12.68, 15.79, 17.52], [2.05, 9.04, 17.5], [3.34, 6.42, 17.51], [11.06, 13.4, 17.47], [12.33, 10.78, 17.48], [1.72, 4.05, 17.51], [10.73, 8.39, 17.51], [9.11, 6.0, 17.52], [3.02, 9.08, 1.63], [3.05, 11.86, 1.61], [5.34, 13.24, 1.58], [3.06, 3.64, 1.62], [10.09, 13.24, 1.56], [7.84, 3.64, 1.58], [5.35, 4.99, 1.6], [5.46, 7.74, 1.71], [10.11, 5.0, 1.66], [10.15, 7.75, 1.7], [7.79, 9.1, 1.7], [7.83, 11.85, 1.64], [12.48, 9.1, 1.66], [12.59, 11.88, 1.59], [3.08, 7.74, 3.79], [5.37, 9.09, 3.82], [5.42, 11.92, 3.8], [7.68, 13.25, 3.7], [10.18, 11.9, 3.7], [12.48, 13.24, 3.7], [5.45, 3.61, 3.72], [7.73, 4.95, 3.75], [10.23, 3.6, 3.71], [0.65, 0.79, 3.79], [7.78, 7.73, 3.78], [10.13, 9.13, 3.74], [0.71, 3.62, 3.76], [3.02, 4.96, 3.78], [4.17, 7.04, 5.95], [4.22, 9.81, 5.96], [6.53, 11.16, 5.9], [4.28, 1.56, 5.88], [11.28, 11.19, 5.82], [11.35, 13.92, 5.84], [6.56, 2.89, 5.86], [6.64, 5.64, 5.94], [13.64, 15.27, 5.91], [11.37, 5.63, 5.87], [8.94, 7.04, 5.87], [8.98, 9.74, 5.85], [1.82, 2.86, 5.87], [1.87, 5.68, 5.87], [4.3, 5.69, 8.08], [6.59, 6.95, 8.15], [6.64, 9.82, 8.01], [8.99, 11.12, 7.84], [11.32, 9.83, 7.87], [1.82, 7.04, 8.0], [8.96, 13.88, 7.92], [11.09, 15.26, 7.91], [1.94, 9.76, 7.97], [4.15, 11.18, 8.1], [8.97, 5.66, 7.86], [11.32, 7.04, 7.84], [1.85, 1.6, 8.08], [4.16, 2.86, 8.09], [4.88, 4.69, 10.33], [6.03, 7.78, 10.4], [7.91, 9.28, 10.42], [7.96, 11.73, 9.81], [12.37, 9.11, 9.85], [10.06, 13.02, 10.4], [7.8, 3.68, 10.4], [3.72, 8.45, 10.64], [3.97, 12.78, 10.41], [10.42, 4.51, 10.51], [10.11, 8.06, 10.46], [6.26, 13.06, 10.61], [2.62, 3.55, 10.39], [12.48, 11.65, 10.35], [12.18, 14.26, 9.73]], "top_of_the_easiest_route_A": [[10.78, 3.99, 22.34], [1.28, 3.96, 22.32], [6.07, 3.89, 22.26], [3.9, 8.21, 22.34], [8.49, 8.15, 22.32], [6.21, 12.27, 22.3], [10.92, 12.4, 22.26], [5.99, 2.88, 18.67], [3.14, 3.07, 18.7], [6.67, 12.86, 18.7], [7.94, 10.29, 18.73], [1.49, 0.72, 18.71], [5.06, 10.46, 18.77], [6.32, 7.89, 18.76], [10.49, 5.06, 18.76], [2.17, 10.71, 18.74], [3.45, 8.09, 18.72], [4.68, 5.48, 18.72], [11.15, 15.07, 18.68], [12.44, 12.46, 18.71], [1.85, 5.72, 18.75], [9.55, 12.66, 18.68], [10.83, 10.04, 18.68], [12.1, 7.46, 18.77], [9.22, 7.67, 18.74], [7.62, 5.27, 18.7], [6.11, 4.57, 19.76], [3.23, 4.67, 19.95], [4.56, 2.11, 19.88], [8.08, 11.99, 19.93], [1.66, 2.39, 19.91], [5.14, 12.14, 19.87], [6.49, 9.55, 20.03], [10.57, 6.72, 20.02], [0.03, -0.02, 19.91], [3.5, 9.74, 19.92], [4.81, 7.1, 19.93], [8.97, 4.28, 19.94], [12.47, 14.15, 19.89], [1.94, 7.45, 19.95], [9.67, 14.33, 19.91], [10.93, 11.7, 19.77], [12.23, 9.16, 19.92], [9.32, 9.36, 19.87], [7.72, 6.92, 19.89], [1.66, 9.38, 22.08], [3.86, 11.01, 22.12], [1.2, 1.2, 22.13], [3.49, 2.71, 22.09], [8.49, 13.6, 22.07], [10.8, 15.09, 22.11], [3.76, 5.58, 22.23], [6.18, 6.66, 22.09], [8.52, 5.52, 22.1], [10.83, 6.71, 22.5], [6.18, 9.6, 22.48], [8.54, 10.79, 22.1], [10.83, 9.56, 22.09], [1.32, 6.6, 22.24], [12.54, 14.65, 1.53], [0.7, 2.22, 1.71], [5.41, 2.25, 1.52], [3.03, 6.38, 1.68], [7.79, 6.38, 1.61], [5.38, 10.54, 1.7], [10.17, 10.51, 1.59], [3.0, 10.52, 3.77], [3.03, 2.25, 3.76], [10.1, 14.65, 3.74], [5.4, 6.35, 3.78], [10.14, 6.37, 3.82], [7.76, 10.53, 3.79], [12.52, 10.54, 3.75], [1.81, 8.48, 5.87], [4.17, 12.58, 5.91], [8.93, 12.61, 5.83], [4.2, 4.31, 5.9], [8.97, 4.31, 5.93], [6.57, 8.41, 5.89], [11.31, 8.44, 5.86], [4.16, 8.45, 7.99], [6.54, 12.59, 8.06], [11.32, 12.59, 8.05], [6.54, 4.31, 8.14], [11.32, 4.31, 8.14], [8.9, 8.46, 8.11], [1.8, 4.31, 7.96], [2.84, 6.38, 10.09], [5.35, 10.42, 10.1], [10.17, 10.48, 10.1], [5.54, 2.39, 10.08], [12.53, 14.75, 10.16], [7.6, 6.12, 10.15], [0.46, 2.3, 10.1], [12.56, 14.1, 12.67], [9.71, 14.37, 12.49], [10.96, 11.73, 12.55], [12.22, 9.08, 12.38], [8.14, 11.92, 12.49], [9.36, 9.3, 12.61], [10.6, 6.66, 12.52], [5.14, 12.15, 12.52], [6.44, 9.52, 12.55], [7.75, 6.97, 12.65], [8.98, 4.32, 12.53], [3.56, 9.85, 12.49], [4.86, 7.09, 12.49], [6.18, 4.5, 12.54], [1.99, 7.44, 12.52], [3.31, 4.8, 12.58], [4.48, 2.12, 12.54], [1.65, 2.39, 12.55], [-0.08, 0.03, 12.56], [11.05, 13.39, 13.74], [8.19, 13.59, 13.69], [9.48, 10.98, 13.73], [10.75, 8.37, 13.71], [6.58, 11.21, 13.69], [7.84, 8.62, 13.79], [9.11, 6.0, 13.76], [3.66, 11.45, 13.73], [4.95, 8.81, 13.69], [6.24, 6.2, 13.73], [7.51, 3.59, 13.75], [2.11, 9.06, 13.73], [3.35, 6.46, 13.73], [4.64, 3.8, 13.72], [12.36, 10.77, 13.67], [1.75, 4.06, 13.71], [3.0, 1.41, 13.73], [0.13, 1.66, 13.74], [12.68, 15.78, 13.76], [11.18, 15.05, 14.97], [5.99, 2.87, 14.92], [9.58, 12.66, 14.93], [10.87, 10.06, 14.92], [6.68, 12.86, 14.93], [7.95, 10.27, 14.95], [9.23, 7.67, 14.99], [1.49, 0.7, 14.95], [5.07, 10.49, 14.93], [6.33, 7.88, 14.97], [7.61, 5.27, 14.96], [2.2, 10.71, 14.97], [3.46, 8.11, 14.94], [4.74, 5.49, 14.95], [12.46, 12.44, 14.95], [1.85, 5.71, 14.92], [3.12, 3.09, 14.95], [12.11, 7.45, 14.93], [10.48, 5.05, 14.97], [9.68, 14.32, 16.21], [4.49, 2.14, 16.2], [8.06, 11.94, 16.21], [9.34, 9.33, 16.23], [5.19, 12.15, 16.22], [6.45, 9.54, 16.23], [7.73, 6.94, 16.24], [-0.0, -0.01, 16.24], [3.58, 9.76, 16.23], [4.84, 7.16, 16.23], [6.1, 4.54, 16.21], [12.57, 14.12, 16.23], [1.96, 7.37, 16.22], [3.22, 4.76, 16.21], [10.95, 11.71, 16.21], [12.23, 9.11, 16.22], [1.61, 2.38, 16.22], [10.62, 6.72, 16.24], [8.99, 4.34, 16.23], [7.49, 3.61, 17.47], [4.59, 3.82, 17.47], [8.19, 13.6, 17.48], [9.44, 10.98, 17.47], [2.99, 1.42, 17.49], [6.56, 11.2, 17.52], [7.82, 8.6, 17.53], [0.12, 1.66, 17.53], [3.69, 11.44, 17.5], [4.95, 8.83, 17.53], [6.21, 6.22, 17.49], [12.69, 15.79, 17.52], [2.06, 9.04, 17.5], [3.34, 6.42, 17.5], [11.06, 13.39, 17.48], [12.34, 10.78, 17.48], [1.73, 4.05, 17.51], [10.73, 8.39, 17.51], [9.11, 6.0, 17.52], [3.02, 9.1, 1.63], [3.05, 11.89, 1.62], [5.33, 13.27, 1.59], [3.06, 3.66, 1.63], [10.1, 13.26, 1.57], [7.85, 3.65, 1.59], [5.35, 4.99, 1.6], [5.47, 7.76, 1.7], [10.11, 5.03, 1.68], [10.16, 7.77, 1.72], [7.79, 9.11, 1.71], [7.83, 11.87, 1.65], [12.48, 9.12, 1.67], [12.6, 11.91, 1.59], [3.05, 7.77, 3.78], [5.36, 9.12, 3.79], [5.4, 11.94, 3.78], [7.68, 13.28, 3.72], [10.17, 11.94, 3.72], [12.45, 13.28, 3.72], [5.45, 3.63, 3.74], [7.73, 4.96, 3.77], [10.2, 3.63, 3.76], [0.61, 0.83, 3.8], [7.8, 7.75, 3.8], [10.11, 9.15, 3.77], [0.68, 3.65, 3.77], [3.0, 4.99, 3.77], [4.16, 7.06, 5.89], [4.21, 9.85, 5.88], [6.54, 11.23, 5.89], [4.27, 1.59, 5.9], [11.28, 11.24, 5.83], [11.35, 14.0, 5.88], [6.56, 2.93, 5.91], [6.63, 5.68, 5.93], [13.62, 15.34, 5.92], [11.38, 5.68, 5.94], [8.89, 7.04, 5.95], [8.95, 9.81, 5.9], [1.8, 2.91, 5.86], [1.84, 5.72, 5.87], [4.17, 5.72, 8.05], [6.49, 7.04, 8.05], [6.44, 9.83, 7.89], [9.07, 11.26, 7.88], [11.28, 9.88, 7.88], [1.75, 7.07, 7.96], [8.97, 13.93, 8.02], [11.24, 15.3, 8.07], [1.85, 9.84, 8.06], [4.13, 11.2, 8.06], [8.99, 5.71, 8.1], [11.21, 7.09, 7.99], [1.73, 1.57, 7.99], [4.19, 2.94, 8.02], [5.04, 5.16, 10.38], [5.33, 7.79, 10.11], [7.82, 8.63, 10.54], [7.8, 10.81, 9.72], [12.31, 9.19, 9.86], [12.45, 11.98, 10.35], [10.15, 13.15, 10.29], [7.89, 3.5, 10.32], [2.94, 8.99, 10.2], [3.16, 11.75, 10.32], [10.12, 5.03, 10.35], [10.15, 7.87, 10.35], [6.74, 12.6, 10.63], [2.9, 1.71, 10.07], [2.42, 3.95, 10.48]]}, "notes_on_the_results": {"doubts": ["For the Si interstitial, at the interface: in r²SCAN and RPBE, the cell without the defect is magnetic, which may be an artefact.", "For the Si interstitial, at the interface: the final single point at its lowest form is magnetic, which lowers it by 0.14 eV in r²SCAN, and it wasn't relaxed in that state.", "For the Si interstitial, at the interface: the final single point at its highest point along [110] is magnetic, which lowers it by 0.21 eV in r²SCAN, and it wasn't relaxed in that state.", "For the Si interstitial, at the interface: its highest hop along [110] moves 7 atoms at once, by 10.8 Å in all, in a cell only 12.6 Å wide, so its barrier may depend on that width.", "For the Si interstitial, at the interface: the final single point at its highest point along the normal to [110] is magnetic, which lowers it by 0.21 eV in r²SCAN, and it wasn't relaxed in that state.", "For the Si interstitial, at the interface: its highest hop along the normal to [110] moves 7 atoms at once, by 10.8 Å in all, in a cell only 12.6 Å wide, so its barrier may depend on that width."]}, "run_times": ["search for forms and paths on the learned potential PET-MAD (260 atoms): 12,256 s on 16 vCPUs (Intel Xeon).", "r²SCAN relaxations of forms, paths and saddles in the DFT code, 26 runs (260 atoms): 312 to 18,385 s each on 16 vCPUs (AMD EPYC, AMD EPYC 9755, Intel Xeon, Intel Xeon 6975P-C).", "search for forms and paths on the learned potential PET-MAD, 10 runs (97 to 260 atoms): 2 to 5,032 s each on 8 vCPUs (AMD EPYC, Intel Xeon).", "r²SCAN single point, with a search for lower electronic states, in the DFT code, 14 runs (260 atoms): 128 to 235 s each on one H100.", "PBEsol stresses of the perfect crystal, for its lattice, in the DFT code (6 atoms): 76 s on 16 vCPUs (AMD EPYC).", "PBEsol single point, with a search for lower electronic states, in the DFT code, 3 runs (260 atoms): 108 to 140 s each on one H100.", "RPBE stresses of the perfect crystal, for its lattice, in the DFT code (6 atoms): 59 s on 16 vCPUs (AMD EPYC).", "RPBE single point, with a search for lower electronic states, in the DFT code, 3 runs (260 atoms): 84 to 96 s each on one H100.", "r²SCAN single point, with a search for lower electronic states, in the DFT code (259 atoms): 137 s on one H200.", "PBEsol single point, with a search for lower electronic states, in the DFT code (259 atoms): 158 s on one H200.", "RPBE single point, with a search for lower electronic states, in the DFT code (259 atoms): 99 s on one H200.", "r²SCAN relaxations of forms, paths and saddles in the DFT code, 4 runs (97 atoms): 366 to 2,495 s each on 8 vCPUs (AMD EPYC).", "r²SCAN single point, with a search for lower electronic states, in the DFT code, 5 runs (96 to 97 atoms): 461 to 540 s each on 8 vCPUs (AMD EPYC, Intel Xeon).", "PBEsol single point, with a search for lower electronic states, in the DFT code, 3 runs (96 to 97 atoms): 219 to 241 s each on 8 vCPUs (AMD EPYC).", "RPBE single point, with a search for lower electronic states, in the DFT code, 3 runs (96 to 97 atoms): 198 to 206 s each on 8 vCPUs (AMD EPYC)."]}